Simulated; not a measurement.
{"material": "R-3m GeSb₂Te₄(0001) on P2₁2₁2₁ BaSiO₃(001)", "family": "junctions of semiconductors and insulators", "design": {"substrate": "BaSiO3", "film": "GeSb2Te4", "fit": 1}, "method": "One abrupt interface between two stoichiometric slabs in vacuum, at 0 K, with the film strained to the substrate. Indices are on the axes of each space group's standard setting. Each crystal was relaxed beforehand in r²SCAN+rVV10 in VASP. The learned potential PET-MAD ranked its faces and endings, and with D3 chose the arrangement, and but for magnetic metals and some other magnets set the film's thinning and inner displacements and each slab's far face, which DFT holds as they are. r²SCAN+rVV10 in our DFT code (PAW, 480 eV, dipole correction) relaxed up to 6 Å on each side of the interface, and the same atoms of each slab alone, for up to three pairs of endings. The values are those of the pair with the highest work of separation less the cost of its two cuts, which is the potential's less what the bare slabs gain in DFT. Band edges are those of the unstrained bulk crystals in HSE06, plus any spin–orbit shift, lined up by the atoms' potentials in each slab's middle, and followed to the interface along any field there. The spin–orbit shifts of GeSb₂Te₄ are HSE06's own, on that build. They're how far the whole zone's edges move, against the mean potential, when the coupling is turned on. The spin–orbit shifts of BaSiO₃ are from r²SCAN in VASP.", "check_against_measurements": {"summary": "The valence offsets were compared with published measurements on 103 pairs, whatever face was measured, and the conduction offsets on 40, many of them derived from measured gaps. They were 0.91 and 0.93 eV off (root mean square). Half of the valence offsets were within 0.38 eV, but 19 missed by over 1 eV, and the worst by 3.9 eV. Sorted afterwards, those with a face that is said to be made neutral by a partly filled plane, or with a warning of a field, did no better than predicting no change, and those with a gap of over 6 eV were about 1.2 eV off. The work and the dipole are unchecked. About a fifth of the library was added after this comparison: most of its magnets, ordered alloys and semimetals, every crystal of over 24 atoms, and those with Pr, Nd or a noble gas.", "properties": {"valence offset": {"bar": "missed, with a mean error in a change of 0.92 eV, against a bar of 0.35 and 1.76 for predicting no change", "least_change_taken_as_resolved": "0.95 eV"}, "conduction offset": {"bar": "missed, with a mean error in a change of 0.70 eV, against a bar of 0.35 and 1.42 for predicting no change", "least_change_taken_as_resolved": "0.95 eV"}}}, "known_limit": "Our DFT code often warns that a k-mesh, which is shifted off Γ, lacks the crystal's symmetry. For 107 bulk crystals with that warning, the HSE06 gaps were within 0.1 eV of VASP's. Its effect on the slabs is untested.", "warnings": ["GeSb₂Te₄ is a small ordered cell, which stands for a crystal whose mixed atoms are usually disordered. Its gap and band edges may differ from a random one's by a few tenths of an eV.", "Nothing tests how far the two crystals would react in time, or whether this interface could be grown. Other faces, endings or oxygen contents can give very different values."], "caution": "Some of these results are doubtful; see the notes after them.", "substrate": {"formula": "BaSiO3", "space_group": "P2_12_12_1", "lattice_lengths_A": [4.569, 5.577, 12.419], "face": "(001)", "cells_in_the_ending": 1, "outer_planes_before_relaxing": "O, Ba at 0.3 Å, SiO at 1.0 Å, O at 1.5 Å", "on_the_relaxed_bare_face": "each element's outermost atom lies at a depth of 0.0 Å for O, 0.3 Å for Ba and 1.1 Å for Si", "hse06_gap_eV": 6.46, "r2scan_rvv10_gap_without_spin_orbit_coupling_eV": 5.34, "spin_orbit_coupling_included": true, "bare_ionisation_energy_eV": 6.36, "bare_electron_affinity_eV": -0.09}, "film": {"formula": "GeSb2Te4", "space_group": "R-3m", "lattice_lengths_A": [4.26, 4.26, 41.25], "face": "(0001)", "cells_in_the_ending": 1, "outer_planes_before_relaxing": "Te, Sb at 1.7 Å", "on_the_relaxed_bare_face": "each element's outermost atom lies at a depth of 0.0 Å for Te, 1.7 Å for Sb and 5.3 Å for Ge", "note": "The lattice lengths are the unstrained crystal's, and the bare levels the strained film's.", "hse06_gap_eV": 0.12, "r2scan_rvv10_gap_without_spin_orbit_coupling_eV": 0.31, "spin_orbit_coupling_included": true, "bare_ionisation_energy_eV": 4.62, "bare_electron_affinity_eV": 4.5}, "fit": "8 cells of GeSb₂Te₄(0001) on 5 of BaSiO₃(001), with [10-10] along [110], in 127.4 Å² and 262 atoms; the film is strained by +3.7% and −2.3% in the plane and −0.6% along its normal", "values": {"valence_offset_eV": 2.26, "conduction_offset_eV": -4.07, "work_of_separation_J_per_m2": 0.27, "shortest_distance_across_A": 3.02, "interface_dipole_eV": 0.52, "alignment": "straddling (type I), with the lower conduction edge in GeSb₂Te₄ and the higher valence edge in GeSb₂Te₄"}, "standard_errors": {}, "definitions": {"valence_offset_eV": "The film's valence edge less the substrate's.", "conduction_offset_eV": "The film's conduction edge less the substrate's.", "work_of_separation_J_per_m2": "The energy to part the interface into two relaxed slabs, with the film still strained.", "shortest_distance_across_A": "The shortest distance between an atom of the substrate and one of the film.", "interface_dipole_eV": "How far joining raises the film's levels against the substrate's, from where a common vacuum level puts them."}, "search": ["the learned potential PET-MAD, with D3's dispersion, relaxed 32 placings, and has a work of separation of 0.30 J/m² for this one", "BaSiO₃ ends, before relaxing and in one cell of its face, in O, Ba at 0.3 Å, SiO at 1.0 Å, O at 1.5 Å", "GeSb₂Te₄ ends, before relaxing and in one cell of its face, in Te, Sb at 1.7 Å"], "other_endings": [], "bonding": "shortest distance across 3.02 Å (Te–O, the film's atom first); contacts within 1.17 times their covalent radii and 0.7 Å of both atoms' shortest: Te–Ba 3.1 per nm² at 3.55–3.84 Å", "structure": {"cell_A": [[4.569, 5.577, 0.0], [-13.708, 11.153, 0.0], [0.0, 0.0, 57.6]], "symbols": "O Ba O Si O O Si O Ba O O Ba O Si O O Si O Ba O O Ba O Si O O Si O Ba O O Ba O Si O O Si O Ba O O Ba O Si O O Si O Ba O O Ba O Si O O Si O Ba O O Ba O Si O O Si O Ba O O Ba O Si O O Si O Ba O O Ba O Si O O Si O Ba O O Ba O Si O O Si O Ba O O Ba O Si O O Si O Ba O O Ba O Si O O Si O Ba O O Ba O Si O O Si O Ba O O Ba O Si O O Si O Ba O O Ba O Si O O Si O Ba O Te Sb Te Ge Te Sb Te Te Sb Te Ge Te Sb Te Te Sb Te Ge Te Sb Te Te Sb Te Ge Te Sb Te Te Sb Te Ge Te Sb Te Te Sb Te Ge Te Sb Te Te Sb Te Ge Te Sb Te Te Sb Te Ge Te Sb Te Te Sb Te Ge Te Sb Te Te Sb Te Ge Te Sb Te Te Sb Te Ge Te Sb Te Te Sb Te Ge Te Sb Te Te Sb Te Ge Te Sb Te Te Sb Te Ge Te Sb Te Te Sb Te Ge Te Sb Te Te Sb Te Ge Te Sb Te", "substrate_atoms": 150, "positions_from_the_learned_potential_A": [[-5.67, 13.42, 6.91], [-7.88, 14.95, 7.2], [-10.24, 10.73, 7.7], [-5.37, 12.28, 7.97], [-8.3, 12.33, 8.35], [-6.01, 12.67, 9.48], [-7.64, 12.81, 9.8], [-7.93, 14.38, 9.99], [-10.16, 10.11, 10.65], [-7.98, 11.82, 11.0], [-10.3, 9.01, 13.04], [-8.08, 12.91, 13.36], [-5.74, 11.6, 13.95], [-10.61, 10.05, 14.21], [-7.66, 15.51, 14.58], [-9.95, 9.58, 15.67], [-8.33, 15.05, 16.04], [-8.03, 13.49, 16.3], [-5.8, 12.19, 16.89], [-12.58, 10.51, 17.21], [-5.69, 13.26, 19.25], [-7.87, 14.97, 19.6], [-10.22, 10.7, 20.25], [-5.35, 12.27, 20.45], [-8.29, 12.39, 20.78], [-6.01, 12.75, 21.9], [-7.65, 12.81, 22.28], [-7.95, 14.37, 22.5], [-10.16, 10.13, 23.1], [-7.96, 11.7, 23.37], [-1.1, 7.85, 6.91], [-3.31, 9.37, 7.2], [-5.67, 5.15, 7.7], [-0.8, 6.7, 7.97], [-3.73, 6.75, 8.35], [-1.44, 7.09, 9.48], [-3.07, 7.23, 9.8], [-3.36, 8.8, 9.99], [-1.02, 10.11, 10.65], [-3.41, 6.24, 11.0], [-1.16, 9.01, 13.04], [-3.52, 7.33, 13.36], [-1.17, 6.02, 13.95], [-1.47, 10.05, 14.21], [-3.09, 9.93, 14.58], [-0.81, 9.58, 15.67], [-3.76, 9.47, 16.04], [-3.46, 7.92, 16.3], [-1.23, 6.61, 16.89], [-3.44, 10.51, 17.21], [-1.11, 7.73, 19.22], [-3.3, 9.43, 19.62], [-5.63, 5.14, 20.26], [-0.78, 6.73, 20.42], [-3.72, 6.88, 20.75], [-1.44, 7.22, 21.87], [-3.07, 7.26, 22.25], [-3.38, 8.8, 22.55], [-5.59, 4.56, 23.11], [-3.36, 6.1, 23.29], [-5.67, 7.85, 6.91], [-7.88, 9.37, 7.2], [-5.67, 10.73, 7.7], [-5.37, 6.7, 7.97], [-3.73, 12.33, 8.35], [-6.01, 7.09, 9.48], [-7.64, 7.23, 9.8], [-7.93, 8.8, 9.99], [-5.59, 10.11, 10.65], [-3.41, 11.82, 11.0], [-5.73, 9.01, 13.04], [-8.08, 7.33, 13.36], [-5.74, 6.02, 13.95], [-6.04, 10.05, 14.21], [-7.66, 9.93, 14.58], [-5.38, 9.58, 15.67], [-8.33, 9.47, 16.04], [-8.03, 7.92, 16.3], [-5.8, 6.61, 16.89], [-8.01, 10.51, 17.21], [-5.71, 7.69, 19.24], [-7.87, 9.41, 19.62], [-5.64, 10.7, 20.25], [-5.35, 6.71, 20.45], [-8.29, 6.83, 20.77], [-6.01, 7.19, 21.9], [-7.64, 7.26, 22.26], [-7.95, 8.82, 22.48], [-5.59, 10.16, 23.12], [-3.39, 11.73, 23.35], [-10.24, 13.42, 6.91], [1.26, 3.79, 7.2], [3.47, 5.15, 7.7], [-9.94, 12.28, 7.97], [0.84, 1.17, 8.35], [-10.58, 12.67, 9.48], [-12.21, 12.81, 9.8], [1.21, 3.23, 9.99], [3.54, 4.53, 10.65], [-12.55, 11.82, 11.0], [-10.3, 14.58, 13.04], [1.05, 1.76, 13.36], [-10.31, 11.6, 13.95], [3.1, 4.47, 14.21], [1.48, 4.36, 14.58], [-9.95, 15.16, 15.67], [0.81, 3.89, 16.04], [1.11, 2.34, 16.3], [-10.37, 12.19, 16.89], [1.13, 4.94, 17.21], [-10.25, 13.26, 19.25], [1.25, 3.82, 19.59], [3.48, 5.15, 20.17], [-9.92, 12.26, 20.45], [0.85, 1.23, 20.75], [-10.59, 12.75, 21.9], [-12.23, 12.81, 22.25], [1.17, 3.21, 22.47], [3.53, 4.55, 22.98], [-12.55, 11.69, 23.33], [-1.1, 2.27, 6.91], [-3.31, 3.79, 7.2], [-1.1, 5.15, 7.7], [-0.8, 1.13, 7.97], [0.84, 6.75, 8.35], [-1.44, 1.52, 9.48], [1.5, 7.23, 9.8], [-3.36, 3.23, 9.99], [-1.02, 4.53, 10.65], [1.16, 6.24, 11.0], [-1.16, 3.43, 13.04], [1.05, 7.33, 13.36], [3.4, 6.02, 13.95], [-1.47, 4.47, 14.21], [-3.09, 4.36, 14.58], [-0.81, 4.01, 15.67], [-3.76, 3.89, 16.04], [1.11, 7.92, 16.3], [-1.23, 1.03, 16.89], [-3.44, 4.94, 17.21], [-1.1, 2.15, 19.23], [-3.31, 3.84, 19.6], [-1.08, 5.16, 20.22], [-0.78, 1.13, 20.41], [0.85, 6.85, 20.75], [-1.44, 1.6, 21.86], [1.49, 7.24, 22.26], [-3.38, 3.22, 22.51], [-1.02, 4.58, 23.02], [1.18, 6.11, 23.32], [-4.48, 12.58, 50.69], [-6.92, 13.09, 49.01], [-5.94, 10.81, 47.0], [-4.36, 12.72, 45.36], [-6.83, 13.19, 43.68], [-9.86, 9.49, 41.68], [-4.32, 12.76, 39.99], [-6.87, 13.14, 37.05], [-5.9, 10.84, 35.36], [-4.37, 12.71, 33.37], [-6.84, 13.19, 31.69], [-9.8, 9.53, 30.02], [-4.3, 12.79, 28.02], [-6.69, 13.32, 26.28], [-7.91, 15.37, 50.69], [3.36, 4.73, 49.01], [-9.36, 13.59, 47.0], [-7.79, 15.51, 45.36], [3.45, 4.83, 43.68], [0.42, 1.12, 41.68], [-7.75, 15.55, 39.99], [3.41, 4.78, 37.05], [-9.33, 13.63, 35.36], [-7.79, 15.5, 33.37], [3.44, 4.82, 31.69], [0.42, 1.16, 30.03], [-12.19, 9.99, 28.02], [3.6, 4.98, 26.47], [-8.48, 11.19, 50.69], [-10.92, 11.7, 49.01], [-9.93, 9.41, 47.0], [-8.36, 11.33, 45.36], [-10.83, 11.8, 43.68], [-9.29, 13.67, 41.68], [-8.32, 11.37, 39.99], [-10.87, 11.75, 37.05], [-9.9, 9.45, 35.36], [-8.37, 11.32, 33.37], [-10.84, 11.79, 31.69], [-9.26, 13.72, 30.04], [-8.27, 11.41, 27.98], [-10.67, 11.92, 26.35], [2.37, 7.01, 50.69], [-0.07, 7.52, 49.01], [0.92, 5.23, 47.0], [2.49, 7.15, 45.36], [0.03, 7.62, 43.68], [-3.01, 3.91, 41.68], [2.53, 7.18, 39.99], [-0.02, 7.57, 37.05], [0.95, 5.27, 35.36], [2.49, 7.14, 33.37], [0.02, 7.61, 31.69], [-2.98, 3.96, 30.02], [-2.02, 1.71, 28.06], [0.11, 7.78, 26.29], [1.8, 2.83, 50.69], [-0.64, 3.33, 49.01], [0.35, 1.05, 47.0], [1.92, 2.96, 45.36], [-0.54, 3.43, 43.68], [0.99, 5.31, 41.68], [1.96, 3.0, 39.99], [-0.59, 3.39, 37.05], [0.38, 1.08, 35.36], [1.92, 2.95, 33.37], [-0.56, 3.43, 31.69], [1.01, 5.33, 30.02], [2.05, 3.06, 28.11], [-0.42, 3.57, 26.43], [-1.05, 9.8, 50.69], [-3.49, 10.3, 49.01], [-2.51, 8.02, 47.0], [-0.94, 9.93, 45.36], [-3.4, 10.41, 43.68], [-6.44, 6.7, 41.68], [-0.9, 9.97, 39.99], [-3.44, 10.36, 37.05], [-2.48, 8.05, 35.36], [-0.94, 9.92, 33.37], [-3.41, 10.4, 31.69], [-6.42, 6.73, 30.07], [-5.39, 4.44, 28.02], [-3.31, 10.49, 26.36], [-1.63, 5.61, 50.69], [-4.07, 6.12, 49.01], [-3.08, 3.83, 47.0], [-1.51, 5.75, 45.36], [-3.97, 6.22, 43.68], [-2.44, 8.09, 41.68], [-1.47, 5.79, 39.99], [-4.01, 6.17, 37.05], [-3.05, 3.87, 35.36], [-1.51, 5.74, 33.37], [-3.98, 6.22, 31.69], [-2.42, 8.14, 30.06], [-1.44, 5.89, 28.01], [-3.9, 6.36, 26.33], [-5.05, 8.4, 50.69], [-7.49, 8.91, 49.01], [-6.51, 6.62, 47.0], [-4.93, 8.54, 45.36], [-7.4, 9.01, 43.68], [-5.87, 10.88, 41.68], [-4.89, 8.58, 39.99], [-7.44, 8.96, 37.05], [-6.48, 6.66, 35.36], [-4.94, 8.53, 33.37], [-7.41, 9.0, 31.69], [-5.81, 10.92, 30.05], [-4.83, 8.6, 28.06], [-7.29, 9.13, 26.35]], "relaxed_positions_A": [[-5.67, 13.42, 6.91], [-7.88, 14.95, 7.2], [-10.24, 10.73, 7.7], [-5.37, 12.28, 7.97], [-8.3, 12.33, 8.35], [-6.01, 12.67, 9.48], [-7.64, 12.81, 9.8], [-7.93, 14.38, 9.99], [-10.16, 10.11, 10.65], [-7.98, 11.82, 11.0], [-10.3, 9.01, 13.04], [-8.08, 12.91, 13.36], [-5.74, 11.6, 13.95], [-10.61, 10.05, 14.21], [-7.66, 15.51, 14.58], [-9.95, 9.58, 15.67], [-8.33, 15.05, 16.04], [-8.03, 13.49, 16.3], [-5.8, 12.19, 16.89], [-12.58, 10.51, 17.21], [-5.67, 13.27, 19.26], [-7.87, 14.95, 19.58], [-10.21, 10.69, 20.25], [-5.33, 12.26, 20.46], [-8.28, 12.37, 20.8], [-6.0, 12.73, 21.91], [-7.64, 12.81, 22.29], [-7.93, 14.37, 22.5], [-10.16, 10.11, 23.04], [-7.94, 11.71, 23.4], [-1.1, 7.85, 6.91], [-3.31, 9.37, 7.2], [-5.67, 5.15, 7.7], [-0.8, 6.7, 7.97], [-3.73, 6.75, 8.35], [-1.44, 7.09, 9.48], [-3.07, 7.23, 9.8], [-3.36, 8.8, 9.99], [-1.02, 10.11, 10.65], [-3.41, 6.24, 11.0], [-1.16, 9.01, 13.04], [-3.52, 7.33, 13.36], [-1.17, 6.02, 13.95], [-1.47, 10.05, 14.21], [-3.09, 9.93, 14.58], [-0.81, 9.58, 15.67], [-3.76, 9.47, 16.04], [-3.46, 7.92, 16.3], [-1.23, 6.61, 16.89], [-3.44, 10.51, 17.21], [-1.09, 7.74, 19.24], [-3.3, 9.41, 19.58], [-5.63, 5.13, 20.27], [-0.76, 6.72, 20.42], [-3.71, 6.86, 20.77], [-1.43, 7.2, 21.87], [-3.06, 7.25, 22.26], [-3.36, 8.8, 22.55], [-5.59, 4.54, 23.03], [-3.35, 6.11, 23.33], [-5.67, 7.85, 6.91], [-7.88, 9.37, 7.2], [-5.67, 10.73, 7.7], [-5.37, 6.7, 7.97], [-3.73, 12.33, 8.35], [-6.01, 7.09, 9.48], [-7.64, 7.23, 9.8], [-7.93, 8.8, 9.99], [-5.59, 10.11, 10.65], [-3.41, 11.82, 11.0], [-5.73, 9.01, 13.04], [-8.08, 7.33, 13.36], [-5.74, 6.02, 13.95], [-6.04, 10.05, 14.21], [-7.66, 9.93, 14.58], [-5.38, 9.58, 15.67], [-8.33, 9.47, 16.04], [-8.03, 7.92, 16.3], [-5.8, 6.61, 16.89], [-8.01, 10.51, 17.21], [-5.69, 7.7, 19.25], [-7.87, 9.39, 19.59], [-5.63, 10.69, 20.25], [-5.34, 6.7, 20.45], [-8.28, 6.82, 20.78], [-5.99, 7.18, 21.91], [-7.63, 7.26, 22.28], [-7.94, 8.82, 22.48], [-5.59, 10.14, 23.04], [-3.37, 11.73, 23.38], [-10.24, 13.42, 6.91], [1.26, 3.79, 7.2], [3.47, 5.15, 7.7], [-9.94, 12.28, 7.97], [0.84, 1.17, 8.35], [-10.58, 12.67, 9.48], [-12.21, 12.81, 9.8], [1.21, 3.23, 9.99], [3.54, 4.53, 10.65], [-12.55, 11.82, 11.0], [-10.3, 14.58, 13.04], [1.05, 1.76, 13.36], [-10.31, 11.6, 13.95], [3.1, 4.47, 14.21], [1.48, 4.36, 14.58], [-9.95, 15.16, 15.67], [0.81, 3.89, 16.04], [1.11, 2.34, 16.3], [-10.37, 12.19, 16.89], [1.13, 4.94, 17.21], [-10.23, 13.27, 19.26], [1.26, 3.8, 19.56], [3.48, 5.14, 20.18], [-9.91, 12.25, 20.46], [0.85, 1.22, 20.77], [-10.58, 12.73, 21.9], [-12.22, 12.8, 22.27], [1.19, 3.21, 22.47], [3.54, 4.52, 22.94], [-12.53, 11.7, 23.37], [-1.1, 2.27, 6.91], [-3.31, 3.79, 7.2], [-1.1, 5.15, 7.7], [-0.8, 1.13, 7.97], [0.84, 6.75, 8.35], [-1.44, 1.52, 9.48], [1.5, 7.23, 9.8], [-3.36, 3.23, 9.99], [-1.02, 4.53, 10.65], [1.16, 6.24, 11.0], [-1.16, 3.43, 13.04], [1.05, 7.33, 13.36], [3.4, 6.02, 13.95], [-1.47, 4.47, 14.21], [-3.09, 4.36, 14.58], [-0.81, 4.01, 15.67], [-3.76, 3.89, 16.04], [1.11, 7.92, 16.3], [-1.23, 1.03, 16.89], [-3.44, 4.94, 17.21], [-1.09, 2.15, 19.24], [-3.3, 3.82, 19.58], [-1.08, 5.16, 20.21], [-0.77, 1.12, 20.42], [0.86, 6.83, 20.77], [-1.43, 1.58, 21.88], [1.5, 7.24, 22.27], [-3.36, 3.22, 22.51], [-1.01, 4.55, 22.97], [1.19, 6.12, 23.36], [-4.49, 12.58, 50.69], [-6.93, 13.09, 49.0], [-5.95, 10.8, 47.0], [-4.37, 12.72, 45.36], [-6.84, 13.19, 43.67], [-9.88, 9.49, 41.68], [-4.33, 12.76, 39.99], [-6.88, 13.14, 37.05], [-5.92, 10.84, 35.36], [-4.38, 12.71, 33.36], [-6.85, 13.18, 31.68], [-9.81, 9.52, 30.01], [-4.31, 12.79, 28.01], [-6.7, 13.31, 26.26], [-7.92, 15.37, 50.69], [3.35, 4.72, 49.0], [-9.38, 13.59, 47.0], [-7.8, 15.51, 45.36], [3.44, 4.83, 43.67], [0.41, 1.12, 41.68], [-7.76, 15.55, 39.99], [3.4, 4.78, 37.05], [-9.34, 13.63, 35.36], [-7.81, 15.5, 33.36], [3.43, 4.82, 31.68], [0.42, 1.16, 30.01], [-12.2, 10.0, 28.0], [3.6, 4.98, 26.46], [-8.49, 11.19, 50.69], [-10.93, 11.7, 49.0], [-9.95, 9.41, 47.0], [-8.37, 11.33, 45.36], [-10.84, 11.8, 43.67], [-9.3, 13.67, 41.68], [-8.33, 11.36, 39.99], [-10.88, 11.75, 37.05], [-9.91, 9.45, 35.36], [-8.38, 11.32, 33.36], [-10.85, 11.79, 31.68], [-9.26, 13.71, 30.01], [-8.29, 11.41, 27.96], [-10.68, 11.94, 26.31], [2.36, 7.01, 50.69], [-0.08, 7.51, 49.0], [0.91, 5.23, 47.0], [2.48, 7.14, 45.36], [0.02, 7.61, 43.67], [-3.02, 3.91, 41.68], [2.52, 7.18, 39.99], [-0.03, 7.57, 37.05], [0.94, 5.26, 35.36], [2.48, 7.13, 33.36], [0.0, 7.61, 31.68], [-2.98, 3.95, 30.01], [-2.02, 1.72, 28.07], [0.11, 7.78, 26.27], [1.79, 2.82, 50.69], [-0.65, 3.33, 49.0], [0.33, 1.04, 47.0], [1.91, 2.96, 45.36], [-0.56, 3.43, 43.67], [0.98, 5.3, 41.68], [1.95, 3.0, 39.99], [-0.6, 3.38, 37.05], [0.37, 1.08, 35.36], [1.9, 2.95, 33.36], [-0.57, 3.43, 31.68], [1.01, 5.33, 30.0], [2.05, 3.07, 28.1], [-0.41, 3.57, 26.41], [-1.07, 9.79, 50.69], [-3.51, 10.3, 49.0], [-2.52, 8.01, 47.0], [-0.95, 9.93, 45.36], [-3.41, 10.4, 43.67], [-6.45, 6.7, 41.68], [-0.91, 9.97, 39.99], [-3.46, 10.35, 37.05], [-2.49, 8.05, 35.36], [-0.95, 9.92, 33.36], [-3.42, 10.4, 31.68], [-6.43, 6.73, 30.04], [-5.42, 4.44, 27.99], [-3.3, 10.51, 26.34], [-1.64, 5.61, 50.69], [-4.08, 6.12, 49.0], [-3.09, 3.83, 47.0], [-1.52, 5.75, 45.36], [-3.98, 6.22, 43.67], [-2.45, 8.09, 41.68], [-1.48, 5.79, 39.99], [-4.03, 6.17, 37.05], [-3.06, 3.87, 35.36], [-1.52, 5.74, 33.36], [-3.99, 6.21, 31.68], [-2.42, 8.13, 30.02], [-1.46, 5.9, 27.98], [-3.9, 6.38, 26.28], [-5.06, 8.4, 50.69], [-7.5, 8.91, 49.0], [-6.52, 6.62, 47.0], [-4.95, 8.54, 45.36], [-7.41, 9.01, 43.67], [-5.88, 10.88, 41.68], [-4.9, 8.58, 39.99], [-7.45, 8.96, 37.05], [-6.49, 6.66, 35.36], [-4.95, 8.53, 33.36], [-7.42, 9.0, 31.68], [-5.83, 10.92, 30.04], [-4.84, 8.6, 28.04], [-7.3, 9.12, 26.33]], "largest_force_eV_per_A": 0.076}, "notes_on_the_results": {"warnings": ["Spin–orbit coupling may close or invert GeSb₂Te₄'s gap, so its edges may be out by a few tenths of an eV.", "The comparison with measurements had no search of the whole zone, and took every spin–orbit shift from r²SCAN, so it doesn't test how the edges of GeSb₂Te₄ are found here."]}, "run_times": ["structure search with the learned potential PET-MAD and D3 (262 atoms): 532 s on 16 vCPUs (AMD EPYC).", "r²SCAN+rVV10 potentials and edges of a bulk crystal in our DFT code, 2 runs (7 to 20 atoms): 14 to 18 s each on 16 vCPUs (AMD EPYC, Intel Xeon).", "HSE06 band edges of a bulk crystal in our DFT code, 2 runs (7 to 20 atoms): 12 to 31 s each on 16 vCPUs (AMD EPYC).", "r²SCAN+rVV10 relaxation of a slab in our DFT code, 3 runs (112 to 262 atoms): 262 to 3,329 s each on 16 vCPUs (Intel Xeon).", "r²SCAN+rVV10 single point of a slab in our DFT code (262 atoms): 444 s on 60 vCPUs (Intel Xeon).", "r²SCAN+rVV10 single point of a slab in our DFT code, 2 runs (112 to 150 atoms): 149 to 160 s each on 16 vCPUs (Intel Xeon).", "HSE06 band edges of BaSiO₃, at listed points and over the zone, in our DFT code (20 atoms): 25 s on 16 vCPUs (Intel Xeon).", "HSE06 band edges of GeSb₂Te₄, at listed points and over the zone, in our DFT code (7 atoms): 35 s on 16 vCPUs (Intel Xeon).", "HSE06 band edges of GeSb₂Te₄ over the zone, without and with spin–orbit coupling, each started from r²SCAN, in our DFT code (7 atoms): 131 s on 16 vCPUs (Intel Xeon)."]}